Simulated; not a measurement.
{"property": "segregation of a dopant, solute or vacancy to a planar fault", "host": "RhAl", "host_structure": "B2", "fault": "antiphase boundary on (1 1 0), with a shift of 1/2[1 -1 1]", "guest": "Ga on a site of Al", "series": ["Guests on sites of Al at the antiphase boundary on (1 1 0), with a shift of 1/2[1 -1 1] in B2 RhAl"], "definition": "A segregation energy is that of the cell with the guest at a site, less that with it at the reference, 11.6 Å from the fault's middle. A negative one means that the fault binds the guest. As the clean fault relaxed, its two sides moved 0.8 Å sideways from the ideal structure's.", "method": "r²SCAN, with plane waves and PAW, in a fixed periodic cell of 132 sites, in which the faults lie 23 Å apart and the guest 8.4 Å from its images. The learned potential PET-MAD, which knows no charge, relaxed 15 starts, with the guest or its neighbours pushed off each site. r²SCAN relaxed every atom, from each ideal site, keeping each start's symmetry. The plane waves faded out smoothly about a cutoff of 450 eV, with Gaussian smearing of 0.2 eV, and energies are taken to zero width. It was relaxed on 3×3×1 k-points, and its energy is on 9×8×2. The DFT code's search for lower electronic states ran on each final structure, on the coarser mesh, and included magnetic ones. PBEsol and RPBE repeated the main sites as single points on r²SCAN's structures, at 360 and 360 eV. The structures were scaled by 0.998 for PBEsol and 1.014 for RPBE, which brings the pure host to that functional's own volume. There is no spin–orbit coupling, and no vibration or temperature. Neighbours are listed out to 3.15 Å, or to 1.22 times the nearest one's distance if that is more.", "known_errors": "These segregation energies haven't been checked against measurements. Wider or longer cells, or denser k-meshes, moved the energies of ten substitutional solutes in nonmagnetic elemental metals by 0.005 eV (5%) on average, and at most by 0.02. Larger cells weren't tried in compounds. A search with three times the starts and no symmetry changed one of 13 cases drawn at random, none of them an interstitial, by over 0.01 eV. That was Ni in TiN, by 0.06, which can leave its site in several directions. A metal's expansion is an estimate, corrected by the finer mesh's stress and a guessed stiffness, and can differ by 0.05 Å from its relaxed structure's.", "segregation_energy_on_the_site_nearest_the_fault's_middle_eV": {"r2SCAN": -0.224, "PBEsol": -0.213, "RPBE": -0.218}, "agreement": "The methods agree on the sign. They span 0.011, or 5% of their mean size.", "sites": [{"height_ang": 1.07, "segregation_energy_eV": {"r2SCAN": -0.224, "PBEsol": -0.213, "RPBE": -0.218}, "r2SCAN": {"without_the_guest": {"neighbours_ang": "1 Rh at 2.560, 2 Rh at 2.568, 2 Rh at 2.594, 2 Rh at 2.648, 2 Al at 2.847, 1 Al at 2.946, 2 Al at 2.979, 1 Al at 3.026", "bader_charge_e": 2.0}, "neighbours_ang": "1 Rh at 2.555, 2 Rh at 2.575, 2 Rh at 2.593, 2 Rh at 2.673, 2 Al at 2.837, 1 Al at 2.965, 2 Al at 2.989, 1 Al at 3.057", "move_off_the_site_ang": 0.02, "bader_charge_e": 0.48, "segregation_on_the_coarser_mesh_eV": -0.225}}, {"height_ang": 3.18, "segregation_energy_eV": {"r2SCAN": -0.047, "PBEsol": -0.046, "RPBE": -0.04}, "r2SCAN": {"without_the_guest": {"neighbours_ang": "2 Rh at 2.518, 4 Rh at 2.580, 2 Rh at 2.621, 1 Al at 2.946, 2 Al at 2.979, 1 Al at 2.987, 1 Al at 3.003, 1 Al at 3.026", "bader_charge_e": 2.14}, "neighbours_ang": "2 Rh at 2.522, 4 Rh at 2.584, 2 Rh at 2.623, 1 Al at 2.956, 2 Al at 2.989, 1 Al at 2.998, 1 Al at 3.011, 1 Al at 3.043", "move_off_the_site_ang": 0.01, "bader_charge_e": 0.6, "segregation_on_the_coarser_mesh_eV": -0.048}}, {"height_ang": 5.31, "segregation_energy_eV": {"r2SCAN": -0.014}, "r2SCAN": {"without_the_guest": {"neighbours_ang": "2 Rh at 2.539, 4 Rh at 2.580, 2 Rh at 2.595, 3 Al at 2.979, 2 Al at 2.986, 1 Al at 3.003", "bader_charge_e": 2.15}, "neighbours_ang": "2 Rh at 2.543, 4 Rh at 2.583, 2 Rh at 2.597, 4 Al at 2.989, 1 Al at 2.999, 1 Al at 3.018", "move_off_the_site_ang": 0.0, "bader_charge_e": 0.61, "segregation_on_the_coarser_mesh_eV": -0.014}}, {"height_ang": 9.53, "segregation_energy_eV": {"r2SCAN": -0.001}, "r2SCAN": {"without_the_guest": {"neighbours_ang": "2 Rh at 2.570, 6 Rh at 2.580, 5 Al at 2.979, 1 Al at 2.984", "bader_charge_e": 2.15}, "neighbours_ang": "2 Rh at 2.575, 6 Rh at 2.584, 5 Al at 2.989, 1 Al at 2.994", "move_off_the_site_ang": 0.0, "bader_charge_e": 0.6, "segregation_on_the_coarser_mesh_eV": -0.001}}, {"height_ang": 11.64, "role": "the reference", "stands_at_eV": 0.0, "r2SCAN": {"without_the_guest": {"neighbours_ang": "8 Rh at 2.579, 6 Al at 2.979", "bader_charge_e": 2.15}, "neighbours_ang": "8 Rh at 2.582, 6 Al at 2.989", "move_off_the_site_ang": 0.0, "bader_charge_e": 0.6}}], "relaxation_volume_at_the_reference_from_the_cell's_pressure_r2SCAN_ang3": 0.5, "clean_fault_r2SCAN": {"energy_mJ_per_m2": 744, "expansion_along_the_normal_ang": 0.2, "volume_for_each_site_ang3": 13.33}, "perfect_crystal_r2SCAN": {"space_group": "Pm-3m (221)", "unstrained_cell_to_which_the_indices_refer": {"a_ang": 2.979, "b_ang": 2.979, "c_ang": 2.979, "alpha": 90.0, "beta": 90.0, "gamma": 90.0}, "bulk_modulus_at_fixed_shape_and_sites_GPa": 213}, "structures_r2SCAN": {"about": "The atoms are those nearest the guest, in Å from it, with z along the fault's normal.", "cell_ang": [[0.0, 8.425, 0.0], [-8.936, 0.0, 0.0], [-1.489, 0.828, 23.366]], "at_a_height_of_1.07_ang": ["Ga 0.000 0.000 0.000", "Rh 0.000 1.115 -2.298", "Rh 1.490 -2.095 0.112", "Rh -1.495 -2.095 0.111", "Rh 1.488 2.118 0.110", "Rh -1.493 2.118 0.110", "Rh 1.490 -0.068 2.218", "Rh -1.490 -0.068 2.218", "Al 1.491 -0.985 -2.202", "Al -1.496 -0.985 -2.202", "Al -0.001 2.045 2.147", "Al 2.989 -0.006 0.025", "Al -2.989 -0.006 0.025", "Al -0.001 -2.176 2.147", "Rh 0.000 -3.104 -2.280", "Rh 2.977 1.105 -2.281", "Rh -2.978 1.105 -2.281", "Al 1.488 3.230 -2.197", "Al -1.492 3.230 -2.197", "Al 2.976 2.041 2.141", "Al -2.978 2.041 2.141", "Al 0.000 4.209 0.025", "Al 2.979 -2.171 2.142", "Al -2.980 -2.171 2.142", "Al 0.000 -0.077 4.270", "Rh -0.003 -0.928 -4.386", "Al 1.490 1.179 -4.317", "Al -1.493 1.179 -4.317"], "at_the_reference": ["Ga 0.000 0.000 0.000", "Rh -1.491 0.000 2.107", "Rh 1.491 0.000 -2.107", "Rh 1.491 0.000 2.107", "Rh -1.491 0.000 -2.107", "Rh 1.491 -2.109 0.000", "Rh 1.491 2.109 0.000", "Rh -1.491 -2.109 0.000", "Rh -1.491 2.109 0.000", "Al 2.987 0.000 0.000", "Al -2.987 0.000 0.000", "Al 0.000 -2.114 2.115", "Al 0.000 -2.113 -2.115", "Al 0.000 2.113 2.115", "Al 0.000 2.114 -2.115", "Al 0.000 4.213 0.000", "Al 2.979 -2.107 2.108", "Al 2.979 -2.106 -2.108", "Al 2.979 2.106 2.108", "Al 2.979 2.107 -2.108", "Al -2.979 -2.107 2.108", "Al -2.979 -2.106 -2.108", "Al -2.979 2.106 2.108", "Al -2.979 2.107 -2.108", "Al -0.001 -0.002 4.220", "Al 0.001 0.002 -4.220"]}, "run_times": ["r²SCAN relaxation of the perfect crystal, in the DFT code (2 atoms): 13 s on 8 vCPUs (AMD EPYC).", "a search of a boundary's structures on the learned potential PET-MAD (22 atoms): 45 s on 16 vCPUs (AMD EPYC).", "r²SCAN relaxation of a fault, with single points of it and of the perfect crystal, in the DFT code (22 atoms): 514 s on 16 vCPUs (AMD EPYC).", "a search of a guest's sites and forms on the learned potential PET-MAD (132 atoms): 35 s on 16 vCPUs (Intel Xeon).", "r²SCAN runs of the wide cell without a guest, in the DFT code, 2 runs (132 atoms): 329 to 339 s each on 16 vCPUs (AMD EPYC, Intel Xeon 6975P-C).", "r²SCAN relaxation and single point of a guest at one site, in the DFT code, 5 runs (132 atoms): 859 to 2,119 s each on 16 vCPUs (AMD EPYC, AMD EPYC 9755, Intel Xeon).", "PBEsol search for the perfect crystal's volume, in the DFT code (2 atoms): 5 s on 8 vCPUs (AMD EPYC).", "PBEsol single points on r²SCAN's structures, in the DFT code, 3 runs (132 atoms): 508 to 649 s each on 16 vCPUs (AMD EPYC 9755, Intel Xeon 6975P-C).", "RPBE search for the perfect crystal's volume, in the DFT code (2 atoms): 7 s on 8 vCPUs (AMD EPYC).", "RPBE single points on r²SCAN's structures, in the DFT code, 3 runs (132 atoms): 428 to 620 s each on 16 vCPUs (Intel Xeon 6975P-C)."]}